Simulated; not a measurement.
{"formula": "Hf4Pd15Au", "space_group": "P4/mmm", "property": "orbital make-up of the electronic states", "method": {"name": "r²SCAN, with Löwdin's projections of the states", "program": "our DFT code", "known_error": "In our tests on 61 crystals, our DFT code and VASP agreed within 0.05 eV on a centre and 1 point on a share nine times in ten, but another choice of orbitals often changes a share by 10 to 60% of itself, and typically moves a centre by 0.1 eV, or by 0.3 for an early metal's d and 0.7 for a metal's p."}, "notes": ["Our DFT code projects the states on free atoms' orbitals, made orthogonal by Löwdin's method, and our own script averages over energy, so counts and shares are approximate.", "A shell's centre is the mean energy of the middle 80% of its filled states, over all its element's atoms, and its marks are the means around their 10% and 90% points. Its count includes its share of the bonds, so a formally empty shell has one too.", "Energies are from the Fermi level, and states are counted down to −12 eV, or −17 for Hf 5d. A shell may have gaps between its marks, so its centre is a mean and needn't be a level. Weight in a distant band can pull a mark far out, and the centre too.", "Densities of states are of both spins, and are converged to about 5%, except beside narrow peaks and in dips. Those at the Fermi level are averaged over about 0.1 eV, so beside a steep edge they take in its tail.", "The rest of the states lies in shells that aren't named, such as most elements' outer s, or in no orbital, as between the atoms. Most metals' empty p shells aren't projected on, so their neighbours' counts and shares take in part of that weight.", "These states are calculated without spin–orbit coupling, which would split Au 5d and Hf 5d."], "values": {"filled_shells": {"Hf 5d": {"electrons_per_atom": 2.7, "centre_eV": -3.4, "lower_mark_eV": -5.4, "upper_mark_eV": -0.9}, "Pd 4d": {"electrons_per_atom": 9.3, "centre_eV": -3.16, "lower_mark_eV": -5.1, "upper_mark_eV": -1.2}, "Au 5d": {"electrons_per_atom": 9.7, "centre_eV": -3.89, "lower_mark_eV": -5.2, "upper_mark_eV": -1.4}}, "states_at_the_fermi_level_per_eV_per_atom": 0.2, "mean_states_per_eV_per_atom_in_ranges_from_the_fermi_level": {"−1.5 to 0 eV": 0.87, "−0.3 to 0 eV": 0.31, "0 to 0.3 eV": 0.18, "0 to 1.5 eV": 0.33}, "shares_at_the_fermi_level_percent": {"Pd 4d": 40, "Hf 5d": 20, "Au 5d": 5, "the rest": 34}, "states_at_the_fermi_level_per_eV_per_atom_of_its_element": {"Hf 5d": 0.2, "Pd 4d": 0.11, "Au 5d": 0.21}}, "structure": {"cell": {"a": 3.978, "c": 19.924}, "sites": [["Hf", "2g", 0, 0, 0.1962], ["Hf", "2g", 0, 0, 0.3994], ["Pd", "1c", 0.5, 0.5, 0], ["Pd", "2e", 0, 0.5, 0.5], ["Pd", "2h", 0.5, 0.5, 0.2025], ["Pd", "2h", 0.5, 0.5, 0.4006], ["Pd", "4i", 0, 0.5, 0.1035], ["Pd", "4i", 0, 0.5, 0.3014], ["Au", "1a", 0, 0, 0]], "relaxed_in": "r²SCAN", "starting_structure": "a guess, made by putting other elements into another crystal's structure, and relaxing or resizing it with learned potentials"}, "ground_state": {"method": "r²SCAN", "program": "our DFT code", "energy_above_hull_meV_per_atom": 0, "magnetic_order": "none"}, "notes_on_the_results": {"notes": ["Within 1.5 eV of the Fermi level the density of states, per eV and atom and averaged over about 0.1 eV, is highest (1.33) at −1.10 eV. Within 1.5 eV of the Fermi level it is lowest (0.10) at +0.85 eV."]}, "run_times": {"this_property": ["Our DFT code, r²SCAN single point with density of states (20 atoms, 243 k-points, 1,156-point k-mesh for the density of states): 1.9 min on 16 vCPUs (Intel Xeon)."]}}